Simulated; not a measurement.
{"series": "Al8Mo3 (space group C2/m) with any excess held in solution", "what_changes": "the composition", "about": "These values are gathered from the members' own records, and the series may have further members that aren't given here. A pair of members is compared in the methods that have both. The methods disagree on it if two put it in opposite orders, each by more than any stated margin, and it's otherwise too close to tell if one is within that margin. Signs are counted likewise. A percentage is null where the mean size is within the margin. Agreement between methods doesn't show that they're right.", "quantities": [{"quantity": "the activation energy for carrying Al through the bulk, in the direction where it's least, in eV", "methods_and_checks": ["Plane-wave DFT, on the structures of each member's meta-GGA, which began from a learned potential's search. PBEsol and RPBE are single points. An activation energy is the slope of the net transport's Arrhenius plot at 300 °C, with dilute defects in equilibrium, and includes their formation. In a compound a tracer's can be lower. This method missed its lab check. The main method differed from the measured values of 12 energies of vacancies' formation and migration by 12% on average; 5 elements' activation energies of self-diffusion by 3% on average; 5 elements' diffusion coefficients at high temperatures by a factor of 6.9 on average (all too low); 7 tracers' activation energies in compounds by 27% on average (5 too high); and 4 tracers' diffusion coefficients in compounds by a factor of 110 on average (all too low). Those are in Al, Co, Cu, Mo, MoSi2, Ni2Si, Ni3Al, NiAl, TiAl and W, and we found no firm value for Ru, Rh or Ir. Only the compounds' tracers were outside our limits. Compounds were taken as exactly stoichiometric, though a slight excess of one element can move their energies by more than these misses."], "members": [{"member": "0.2 at.% more Mo", "note": "For the Mo antisite with a vacancy: The potential's search left paths untried or unsettled that might be lower.", "r²SCAN": 2.38, "PBEsol": 2.3, "RPBE": 2.16}, {"member": "stoichiometric", "note": "For the Mo antisite with a vacancy: The potential's search left paths untried or unsettled that might be lower.", "r²SCAN": 2.91, "PBEsol": 2.76, "RPBE": 2.6}, {"member": "0.2 at.% more Al", "note": "For the Mo vacancy: The search found other magnetic states, lower by up to 0.21 eV in r²SCAN. Their energies are used, but their structures weren't relaxed again. r²SCAN tends to overstate metals' magnetism.", "r²SCAN": 3.5, "PBEsol": 3.26, "RPBE": 3.11}], "agreement": {"margin": 0.05, "all methods": {"on_each_member's_sign": {"agree": 3, "disagree": 0}, "on_each_pair's_order": {"agree": 3, "disagree": 0}}, "PBEsol against r²SCAN": {"on_each_member's_sign": {"agree": 3, "disagree": 0}, "on_each_pair's_order": {"agree": 3, "disagree": 0}, "mean_difference": -0.157, "mean_absolute_difference_as_percent_of_the_mean_size": 5.3, "mean_absolute_difference_in_changes_between_members_as_percent_of_their_mean_size": 14.3}, "RPBE against r²SCAN": {"on_each_member's_sign": {"agree": 3, "disagree": 0}, "on_each_pair's_order": {"agree": 3, "disagree": 0}, "mean_difference": -0.307, "mean_absolute_difference_as_percent_of_the_mean_size": 10.5, "mean_absolute_difference_in_changes_between_members_as_percent_of_their_mean_size": 15.2}}}, {"quantity": "the activation energy for carrying Mo through the bulk, in the direction where it's least, in eV", "methods_and_checks": ["Plane-wave DFT, on the structures of each member's meta-GGA, which began from a learned potential's search. PBEsol and RPBE are single points. An activation energy is the slope of the net transport's Arrhenius plot at 300 °C, with dilute defects in equilibrium, and includes their formation. In a compound a tracer's can be lower. This method missed its lab check. The main method differed from the measured values of 12 energies of vacancies' formation and migration by 12% on average; 5 elements' activation energies of self-diffusion by 3% on average; 5 elements' diffusion coefficients at high temperatures by a factor of 6.9 on average (all too low); 7 tracers' activation energies in compounds by 27% on average (5 too high); and 4 tracers' diffusion coefficients in compounds by a factor of 110 on average (all too low). Those are in Al, Co, Cu, Mo, MoSi2, Ni2Si, Ni3Al, NiAl, TiAl and W, and we found no firm value for Ru, Rh or Ir. Only the compounds' tracers were outside our limits. Compounds were taken as exactly stoichiometric, though a slight excess of one element can move their energies by more than these misses."], "members": [{"member": "0.2 at.% more Mo", "note": "For the Mo antisite with a vacancy: The potential's search left paths untried or unsettled that might be lower.", "r²SCAN": 2.18, "PBEsol": 2.23, "RPBE": 2.07}, {"member": "stoichiometric", "note": "For the Mo antisite with a vacancy: The potential's search left paths untried or unsettled that might be lower.", "r²SCAN": 4.59, "PBEsol": 4.4, "RPBE": 4.1}, {"member": "0.2 at.% more Al", "note": "For the Mo vacancy: The search found other magnetic states, lower by up to 0.21 eV in r²SCAN. Their energies are used, but their structures weren't relaxed again. r²SCAN tends to overstate metals' magnetism.", "r²SCAN": 4.12, "PBEsol": 3.96, "RPBE": 3.72}], "agreement": {"margin": 0.05, "all methods": {"on_each_member's_sign": {"agree": 3, "disagree": 0}, "on_each_pair's_order": {"agree": 3, "disagree": 0}}, "PBEsol against r²SCAN": {"on_each_member's_sign": {"agree": 3, "disagree": 0}, "on_each_pair's_order": {"agree": 3, "disagree": 0}, "mean_difference": -0.1, "mean_absolute_difference_as_percent_of_the_mean_size": 3.7, "mean_absolute_difference_in_changes_between_members_as_percent_of_their_mean_size": 10.0}, "RPBE against r²SCAN": {"on_each_member's_sign": {"agree": 3, "disagree": 0}, "on_each_pair's_order": {"agree": 3, "disagree": 0}, "mean_difference": -0.333, "mean_absolute_difference_as_percent_of_the_mean_size": 9.2, "mean_absolute_difference_in_changes_between_members_as_percent_of_their_mean_size": 15.8}}}, {"quantity": "the activation energy for carrying whole formula units through the bulk, in the direction where it's least, in eV", "methods_and_checks": ["Plane-wave DFT, on the structures of each member's meta-GGA, which began from a learned potential's search. PBEsol and RPBE are single points. An activation energy is the slope of the net transport's Arrhenius plot at 300 °C, with dilute defects in equilibrium, and includes their formation. In a compound a tracer's can be lower. This method missed its lab check. The main method differed from the measured values of 12 energies of vacancies' formation and migration by 12% on average; 5 elements' activation energies of self-diffusion by 3% on average; 5 elements' diffusion coefficients at high temperatures by a factor of 6.9 on average (all too low); 7 tracers' activation energies in compounds by 27% on average (5 too high); and 4 tracers' diffusion coefficients in compounds by a factor of 110 on average (all too low). Those are in Al, Co, Cu, Mo, MoSi2, Ni2Si, Ni3Al, NiAl, TiAl and W, and we found no firm value for Ru, Rh or Ir. Only the compounds' tracers were outside our limits. Compounds were taken as exactly stoichiometric, though a slight excess of one element can move their energies by more than these misses."], "members": [{"member": "0.2 at.% more Mo", "note": "For the Mo antisite with a vacancy: The potential's search left paths untried or unsettled that might be lower.", "r²SCAN": 2.26, "PBEsol": 2.24, "RPBE": 2.09}, {"member": "stoichiometric", "note": "For the Mo antisite with a vacancy: The potential's search left paths untried or unsettled that might be lower.", "r²SCAN": 4.59, "PBEsol": 4.4, "RPBE": 4.1}, {"member": "0.2 at.% more Al", "note": "For the Mo vacancy: The search found other magnetic states, lower by up to 0.21 eV in r²SCAN. Their energies are used, but their structures weren't relaxed again. r²SCAN tends to overstate metals' magnetism.", "r²SCAN": 4.12, "PBEsol": 3.96, "RPBE": 3.72}], "agreement": {"margin": 0.05, "all methods": {"on_each_member's_sign": {"agree": 3, "disagree": 0}, "on_each_pair's_order": {"agree": 3, "disagree": 0}}, "PBEsol against r²SCAN": {"on_each_member's_sign": {"agree": 3, "disagree": 0}, "on_each_pair's_order": {"agree": 3, "disagree": 0}, "mean_difference": -0.123, "mean_absolute_difference_as_percent_of_the_mean_size": 3.4, "mean_absolute_difference_in_changes_between_members_as_percent_of_their_mean_size": 7.3}, "RPBE against r²SCAN": {"on_each_member's_sign": {"agree": 3, "disagree": 0}, "on_each_pair's_order": {"agree": 3, "disagree": 0}, "mean_difference": -0.353, "mean_absolute_difference_as_percent_of_the_mean_size": 9.7, "mean_absolute_difference_in_changes_between_members_as_percent_of_their_mean_size": 13.7}}}]}